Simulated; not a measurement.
{"material": "P6₃/mmc ZrNi₃(10-10) on R-3c TeO₃(10-11)", "family": "metals on semiconductors and insulators", "design": {"substrate": "TeO3", "film": "ZrNi3", "fit": 1}, "method": "One abrupt interface between two stoichiometric slabs in vacuum, at 0 K, with the film strained to the substrate. Indices are on the axes of each space group's standard setting. Each crystal was relaxed beforehand in r²SCAN+rVV10 in VASP. The learned potential PET-MAD ranked its faces and endings, and with D3 chose the arrangement, and but for magnetic metals and some other magnets set the film's thinning and inner displacements and each slab's far face, which DFT holds as they are. r²SCAN+rVV10 in our DFT code (PAW, 480 eV, dipole correction) relaxed up to 6 Å on each side of the interface, and the same atoms of each slab alone, for up to three pairs of endings. The values are those of the pair with the highest work of separation less the cost of its two cuts, which is the potential's less what the bare slabs gain in DFT. Band edges are those of the unstrained bulk crystals in HSE06, plus any spin–orbit shift from r²SCAN in VASP, lined up by the atoms' potentials in each slab's middle, and followed to the interface along any field there.", "check_against_measurements": {"summary": "The barriers were compared with published measurements on 249 pairs, whatever face was measured and with a pair's two barriers related by its measured gap, and were 0.45 eV off for electrons and 0.53 for holes (root mean square), with the largest misses on wide gaps. Their differences between two substrates under one metal beat predicting none, though for electrons only narrowly without the gaps of over 5 eV, but those between two metals on one substrate didn't: they were 0.44 eV off against 0.38, though 70% of those measured at 0.2 eV or more had the right sign. The works were compared with those of 62 pairs, mostly from liquid drops on ceramics or glass and then raised by 28% (the median by which the solid metals' calculated surface energies exceed their liquids' measured surface tensions), and were 0.76 J/m² too high on average, most of all on nitrides, SiC and diamond, and their differences were worse than predicting none (1.04 against 0.54 J/m²). The dipole is unchecked. Where two metals' barriers were calculated to differ by 0.65 eV or more, the measured difference was typically a third of that, so a ranking of metals is the calculation's, and may not hold in real contacts. The 25 electron barriers that were calculated at 0.6 eV or less, with 1.5 eV or more for holes, were 0.5 eV too low on average. About a fifth of the library was added after this comparison: most of its magnets, ordered alloys and semimetals, every crystal of over 24 atoms, and those with Pr, Nd or a noble gas. Eleven electron barriers with those metals, seven of them Cr's, were then 0.77 eV off, or 0.43 without Cr on BN, which was 2.2 eV too low. Three more were stopped unfinished.", "properties": {"electron barrier": {"bar": "missed, with an error in a change of substrate of 0.63 eV, against a bar of 0.40 and 1.31 for predicting no change", "least_change_taken_as_resolved": "0.65 eV"}, "hole barrier": {"bar": "missed, with an error in a change of substrate of 0.80 eV, against a bar of 0.40 and 1.71 for predicting no change", "least_change_taken_as_resolved": "0.8 eV"}}, "failed": {"a barrier's change between two metals on one substrate": "an error of 0.44 eV, against a bar of 0.40 and 0.38 for predicting no change", "work of separation": "an error in a change of 1.04 J/m², against a bar of 0.45 and 0.54 for predicting no change"}}, "known_limit": "Against measurements of liquid metals on crystals with a gap, this method's works of separation did worse than predicting no change. They are those of ideal, clean faces, and can be many times the measured ones, above all on diamond, SiC and nitrides. Our DFT code often warns that a k-mesh, which is shifted off Γ, lacks the crystal's symmetry. For 107 bulk crystals with that warning, the HSE06 gaps were within 0.1 eV of VASP's. Its effect on the slabs is untested.", "warnings": ["Nothing tests how far the two crystals would react in time, or whether this interface could be grown. Other faces, endings or oxygen contents can give very different values."], "caution": "Some of these results are doubtful; see the notes after them.", "substrate": {"formula": "TeO3", "space_group": "R-3c", "lattice_lengths_A": [4.883, 4.883, 13.041], "face": "(10-11)", "cells_in_the_ending": 2, "outer_planes_before_relaxing": "O, O₂ at 0.6 Å, Te₂ at 1.0 Å, O₂ at 1.4 Å", "on_the_relaxed_bare_face": "each element's outermost atom lies at a depth of 0.0 Å for O and 1.1 Å for Te", "hse06_gap_eV": 3.15, "r2scan_rvv10_gap_without_spin_orbit_coupling_eV": 2.13, "spin_orbit_coupling_included": true, "bare_ionisation_energy_eV": 9.32, "bare_electron_affinity_eV": 6.17}, "film": {"formula": "ZrNi3", "space_group": "P6_3/mmc", "lattice_lengths_A": [5.248, 5.248, 4.263], "face": "(10-10)", "cells_in_the_ending": 1, "outer_planes_before_relaxing": "ZrNi, Ni₂ at 0.8 Å, Ni₂ at 2.2 Å, ZrNi at 3.0 Å", "on_the_relaxed_bare_face": "each element's outermost atom lies at a depth of 0.0 Å for Zr and 0.2 Å for Ni", "note": "The lattice lengths are the unstrained crystal's, and the bare levels the strained film's.", "bare_work_function_eV": 3.93}, "fit": "4 cells of ZrNi₃(10-10) on 4 of TeO₃(10-11), with [1-21-6] along [1-210], in 89.3 Å² and 240 atoms; the film is strained by +3.5% and −3.7% in the plane and +0.2% along its normal", "values": {"electron_barrier_eV": -0.38, "hole_barrier_eV": 3.53, "work_of_separation_J_per_m2": 5.75, "shortest_distance_across_A": 1.83, "interface_dipole_eV": -1.86}, "standard_errors": {"electron_barrier_eV": 0.38, "hole_barrier_eV": 0.38, "interface_dipole_eV": 0.38}, "definitions": {"electron_barrier_eV": "The substrate's conduction edge less the Fermi level.", "hole_barrier_eV": "The Fermi level less the substrate's valence edge.", "work_of_separation_J_per_m2": "The energy to part the interface into two relaxed slabs, with the film still strained.", "shortest_distance_across_A": "The shortest distance between an atom of the substrate and one of the film.", "interface_dipole_eV": "How far joining raises the film's levels against the substrate's, from where a common vacuum level puts them.", "standard_errors": "Rough allowances for tied endings, a field in a slab, charge in r²SCAN's bands or a semimetal's gap on the k-mesh. They aren't statistical, and leave out the method's own error."}, "search": ["the learned potential PET-MAD, with D3's dispersion, relaxed 32 placings of 2 pairs of endings, and has a work of separation of 5.79 J/m² for this one", "TeO₃(10-11) is made neutral by a partly filled outer plane, and ends, before relaxing and in 2 cells of its face, in O, O₂ at 0.6 Å, Te₂ at 1.0 Å, O₂ at 1.4 Å", "ZrNi₃ ends, before relaxing and in one cell of its face, in ZrNi, Ni₂ at 0.8 Å, Ni₂ at 2.2 Å, ZrNi at 3.0 Å"], "other_endings": ["in the same DFT with ZrNi₃ ending in Ni₂, ZrNi at 0.8 Å, ZrNi at 2.4 Å, which ranks 1.56 J/m² behind: electron barrier −0.33 eV, hole barrier 3.48 eV, dipole −0.94 eV and work of separation 4.23 J/m², with a bare work function of 4.90 eV for ZrNi₃ and Ni–O nearest across (its joined cell's furthest atom, of O, moved 1.93 Å; less sure, for charge in r²SCAN's own bands, a negative barrier, states deep in a bare slab's gap, a rearranged joined cell, a rearranged bare slab and the start of a reaction or of mixing)"], "bonding": "shortest distance across 1.83 Å (Ni–O, the film's atom first); contacts within 1.17 times their covalent radii and 0.7 Å of both atoms' shortest: Ni–O 14.6 per nm² at 1.83–2.10 Å, Zr–O 15.7 per nm² at 2.01–2.30 Å", "structure": {"cell_A": [[-9.766, 0.0, 0.0], [-4.883, -9.14, 0.0], [0.0, 0.0, 46.08]], "symbols": "O O O Te Te O O O O O O Te Te O O O O O O Te Te O O O O O O Te Te O O O O O O Te Te O O O O O O Te Te O O O O O O Te Te O O O O O O Te Te O O O O O O Te Te O O O O O O Te Te O O O O O O Te Te O O O O O O Te Te O O O O O O Te Te O O O O O O Te Te O O O O O O Te Te O O O O O O Te Te O O O O O O Te Te O O O O O O Te Te O O O Zr Ni Ni Ni Ni Ni Ni Zr Zr Ni Ni Ni Ni Ni Ni Zr Zr Ni Ni Ni Ni Ni Ni Zr Zr Ni Ni Ni Ni Ni Ni Zr Zr Ni Ni Ni Ni Ni Ni Zr Zr Ni Ni Ni Ni Ni Ni Zr Zr Ni Ni Ni Ni Ni Ni Zr Zr Ni Ni Ni Ni Ni Ni Zr Zr Ni Ni Ni Ni Ni Ni Zr Zr Ni Ni Ni Ni Ni Ni Zr Zr Ni Ni Ni Ni Ni Ni Zr Zr Ni Ni Ni Ni Ni Ni Zr", "substrate_atoms": 144, "positions_from_the_learned_potential_A": [[-9.45, -0.79, 6.9], [-8.72, -7.25, 6.99], [-5.05, -1.95, 7.26], [-4.83, -8.21, 8.15], [-7.38, -3.54, 8.18], [-11.42, -9.09, 8.55], [-8.93, -4.56, 8.5], [-5.62, -6.65, 9.05], [-8.02, -2.03, 9.1], [-8.88, -8.74, 9.8], [-6.44, -4.15, 9.7], [-4.88, -5.24, 10.16], [-7.28, -0.6, 10.22], [-8.17, -6.23, 10.56], [-5.72, -1.64, 10.57], [-6.53, -8.28, 11.18], [-9.03, -3.74, 11.12], [-5.73, -5.82, 11.76], [-8.16, -1.27, 11.78], [-7.32, -6.84, 12.21], [-4.87, -2.29, 12.2], [-8.89, -7.85, 12.6], [-6.45, -3.29, 12.6], [-8.01, -5.38, 13.21], [-5.57, -0.81, 13.21], [-6.45, -7.48, 13.78], [-8.89, -2.91, 13.78], [-7.32, -3.91, 14.22], [-4.88, -8.48, 14.22], [-5.76, -4.91, 14.66], [-8.2, -0.34, 14.66], [-9.08, -7.01, 15.22], [-6.64, -2.44, 15.22], [-8.2, -4.55, 15.79], [-5.76, -9.12, 15.79], [-4.88, -5.55, 16.23], [-7.32, -0.98, 16.23], [-6.45, -6.55, 16.67], [-8.89, -1.98, 16.67], [-5.57, -4.08, 17.24], [-8.01, -8.65, 17.24], [-8.89, -6.18, 17.8], [-6.45, -1.61, 17.8], [-4.88, -2.61, 18.24], [-7.32, -7.18, 18.24], [-8.2, -3.61, 18.68], [-5.76, -8.18, 18.68], [-6.64, -5.71, 19.25], [-9.08, -1.14, 19.25], [-5.78, -3.22, 19.86], [-8.18, -7.81, 19.9], [-7.37, -4.26, 20.23], [-4.87, -8.79, 20.27], [-9.08, -5.21, 20.56], [-6.47, -0.74, 20.77], [-8.17, -2.87, 21.39], [-5.58, -7.33, 21.34], [-6.73, -5.01, 21.87], [-8.93, -0.41, 21.97], [-7.35, -1.46, 22.34], [-4.92, -5.77, 22.27], [-5.67, -2.42, 22.72], [-8.8, -7.35, 24.34], [-9.76, -4.64, 25.25], [-6.51, -8.82, 23.22], [-7.86, -2.15, 24.23], [-5.97, -6.4, 24.41], [-5.04, -2.13, 24.52], [-7.03, -7.85, 24.77], [-6.4, -3.73, 26.58], [-9.97, -8.99, 26.35], [-8.29, -6.15, 26.73], [-4.56, -0.79, 6.9], [-13.61, -7.25, 6.99], [-9.93, -1.95, 7.26], [-9.71, -8.21, 8.15], [-2.5, -3.54, 8.18], [-6.54, -9.09, 8.55], [-4.05, -4.56, 8.5], [-10.5, -6.65, 9.05], [-3.14, -2.03, 9.1], [-13.77, -8.74, 9.8], [-11.32, -4.15, 9.7], [-9.76, -5.24, 10.16], [-2.4, -0.6, 10.22], [-13.06, -6.23, 10.56], [-10.6, -1.64, 10.57], [-11.42, -8.28, 11.18], [-4.14, -3.74, 11.12], [-10.61, -5.82, 11.76], [-3.28, -1.27, 11.78], [-12.2, -6.84, 12.21], [-9.76, -2.29, 12.2], [-13.77, -7.85, 12.6], [-11.33, -3.29, 12.6], [-3.13, -5.38, 13.21], [-0.69, -0.81, 13.21], [-11.33, -7.48, 13.78], [-4.01, -2.91, 13.78], [-2.44, -3.91, 14.22], [-9.77, -8.48, 14.22], [-10.64, -4.91, 14.66], [-3.32, -0.34, 14.66], [-4.2, -7.01, 15.22], [-1.76, -2.44, 15.22], [-3.32, -4.55, 15.79], [-10.64, -9.12, 15.79], [-9.77, -5.55, 16.23], [-2.44, -0.98, 16.23], [-11.33, -6.55, 16.67], [-4.01, -1.98, 16.67], [-10.45, -4.08, 17.24], [-12.89, -8.65, 17.24], [-4.01, -6.18, 17.8], [-1.56, -1.61, 17.8], [-9.77, -2.61, 18.24], [-12.21, -7.18, 18.24], [-3.32, -3.61, 18.68], [-10.64, -8.18, 18.68], [-11.52, -5.71, 19.25], [-4.2, -1.14, 19.25], [-10.64, -3.24, 19.93], [-13.04, -7.82, 19.92], [-2.47, -4.23, 20.26], [-9.78, -8.84, 20.27], [-4.06, -5.25, 20.62], [-1.57, -0.68, 20.69], [-3.19, -2.8, 21.4], [-10.48, -7.41, 21.39], [-11.44, -4.9, 21.96], [-3.99, -0.26, 21.91], [-2.36, -1.28, 22.28], [-9.79, -5.84, 22.17], [-10.68, -2.3, 23.0], [-13.11, -7.03, 22.71], [-4.51, -3.93, 24.59], [-11.46, -9.14, 23.45], [-3.29, -1.55, 24.07], [-11.49, -6.75, 24.69], [-11.11, -3.22, 24.98], [-12.83, -7.98, 24.25], [-2.62, -4.29, 26.53], [-9.52, -0.9, 26.37], [-3.92, -6.78, 26.39], [-6.06, -3.78, 39.18], [-4.83, -1.49, 39.0], [-4.89, -6.15, 38.44], [-3.56, -3.68, 38.45], [-5.4, -2.6, 36.98], [-6.71, -4.95, 36.98], [-3.01, -2.63, 36.26], [-4.23, -4.92, 36.24], [-7.28, -6.06, 34.68], [-6.06, -3.77, 34.6], [-3.67, -3.83, 33.88], [-4.79, -6.0, 33.88], [-6.62, -4.85, 32.47], [-5.5, -2.69, 32.47], [-4.24, -4.91, 31.75], [-3.03, -2.63, 31.65], [-6.1, -3.77, 30.11], [-4.85, -1.5, 30.0], [-4.9, -6.03, 29.37], [-3.65, -3.77, 29.39], [-5.49, -2.56, 27.88], [-6.89, -4.99, 27.93], [-5.29, -7.31, 27.47], [-4.61, -4.88, 26.43], [-12.16, -6.06, 39.18], [-10.94, -3.77, 39.0], [-10.99, -8.43, 38.44], [-9.67, -5.97, 38.45], [-11.51, -4.88, 36.98], [-12.81, -7.23, 36.98], [-9.11, -4.92, 36.26], [-10.33, -7.2, 36.24], [-13.38, -8.34, 34.68], [-12.16, -6.06, 34.6], [-9.77, -6.12, 33.88], [-10.89, -8.28, 33.88], [-12.72, -7.14, 32.47], [-11.6, -4.97, 32.47], [-10.33, -7.21, 31.76], [-9.11, -4.92, 31.6], [-12.15, -6.07, 30.15], [-10.96, -3.77, 30.11], [-10.97, -8.37, 29.31], [-9.69, -5.96, 29.24], [-11.54, -4.89, 28.0], [-12.56, -7.24, 27.87], [-6.59, -0.34, 27.28], [-10.0, -7.01, 26.05], [-8.5, -8.35, 39.18], [-7.28, -6.06, 39.0], [-2.45, -1.58, 38.44], [-6.0, -8.25, 38.45], [-7.85, -7.17, 36.98], [-4.27, -0.38, 36.98], [-5.45, -7.2, 36.26], [-1.79, -0.35, 36.24], [-4.84, -1.49, 34.68], [-8.5, -8.34, 34.6], [-6.11, -8.4, 33.88], [-2.35, -1.43, 33.88], [-4.18, -0.28, 32.47], [-7.94, -7.26, 32.47], [-1.79, -0.34, 31.76], [-5.44, -7.19, 31.66], [-8.52, -8.35, 30.14], [-7.3, -6.06, 30.09], [-2.46, -1.53, 29.39], [-6.0, -8.33, 29.43], [-7.63, -7.28, 28.01], [-4.18, -0.49, 27.87], [-3.04, -2.66, 27.42], [-1.6, -0.45, 27.18], [-9.72, -1.49, 39.18], [-13.38, -8.34, 39.0], [-8.55, -3.86, 38.44], [-7.22, -1.4, 38.45], [-9.07, -0.31, 36.98], [-10.37, -2.66, 36.98], [-6.67, -0.35, 36.26], [-7.89, -2.63, 36.24], [-10.94, -3.77, 34.68], [-9.72, -1.49, 34.6], [-7.33, -1.55, 33.88], [-8.45, -3.71, 33.88], [-10.28, -2.57, 32.47], [-9.16, -0.4, 32.47], [-7.89, -2.63, 31.76], [-6.66, -0.36, 31.6], [-9.69, -1.48, 30.17], [-13.35, -8.32, 30.07], [-8.57, -3.75, 29.28], [-7.24, -1.47, 29.27], [-8.88, -0.22, 28.0], [-10.42, -2.72, 28.03], [-9.28, -4.57, 27.15], [-8.02, -2.36, 26.23]], "relaxed_positions_A": [[-9.45, -0.79, 6.9], [-8.72, -7.25, 6.99], [-5.05, -1.95, 7.26], [-4.83, -8.21, 8.15], [-7.38, -3.54, 8.18], [-11.42, -9.09, 8.55], [-8.93, -4.56, 8.5], [-5.62, -6.65, 9.05], [-8.02, -2.03, 9.1], [-8.88, -8.74, 9.8], [-6.44, -4.15, 9.7], [-4.88, -5.24, 10.16], [-7.28, -0.6, 10.22], [-8.17, -6.23, 10.56], [-5.72, -1.64, 10.57], [-6.53, -8.28, 11.18], [-9.03, -3.74, 11.12], [-5.73, -5.82, 11.76], [-8.16, -1.27, 11.78], [-7.32, -6.84, 12.21], [-4.87, -2.29, 12.2], [-8.89, -7.85, 12.6], [-6.45, -3.29, 12.6], [-8.01, -5.38, 13.21], [-5.57, -0.81, 13.21], [-6.45, -7.48, 13.78], [-8.89, -2.91, 13.78], [-7.32, -3.91, 14.22], [-4.88, -8.48, 14.22], [-5.76, -4.91, 14.66], [-8.2, -0.34, 14.66], [-9.08, -7.01, 15.22], [-6.64, -2.44, 15.22], [-8.2, -4.55, 15.79], [-5.76, -9.12, 15.79], [-4.88, -5.55, 16.23], [-7.32, -0.98, 16.23], [-6.45, -6.55, 16.67], [-8.89, -1.98, 16.67], [-5.57, -4.08, 17.24], [-8.01, -8.65, 17.24], [-8.89, -6.18, 17.8], [-6.45, -1.61, 17.8], [-4.88, -2.61, 18.24], [-7.32, -7.18, 18.24], [-8.2, -3.61, 18.68], [-5.76, -8.18, 18.68], [-6.64, -5.71, 19.25], [-9.08, -1.14, 19.25], [-5.77, -3.24, 19.85], [-8.21, -7.8, 19.85], [-7.35, -4.26, 20.23], [-4.85, -8.79, 20.27], [-9.0, -5.25, 20.55], [-6.48, -0.69, 20.7], [-8.11, -2.84, 21.33], [-5.52, -7.3, 21.29], [-6.7, -5.0, 21.83], [-8.88, -0.35, 21.93], [-7.32, -1.39, 22.28], [-4.89, -5.8, 22.29], [-5.69, -2.38, 22.64], [-8.81, -7.47, 24.5], [-9.66, -4.01, 25.45], [-6.62, -8.66, 23.18], [-7.95, -2.11, 24.01], [-6.1, -6.28, 24.58], [-5.14, -2.12, 24.47], [-7.04, -7.87, 24.88], [-6.48, -3.8, 26.47], [-10.05, -9.31, 26.3], [-8.32, -6.2, 26.68], [-4.56, -0.79, 6.9], [-13.61, -7.25, 6.99], [-9.93, -1.95, 7.26], [-9.71, -8.21, 8.15], [-2.5, -3.54, 8.18], [-6.54, -9.09, 8.55], [-4.05, -4.56, 8.5], [-10.5, -6.65, 9.05], [-3.14, -2.03, 9.1], [-13.77, -8.74, 9.8], [-11.32, -4.15, 9.7], [-9.76, -5.24, 10.16], [-2.4, -0.6, 10.22], [-13.06, -6.23, 10.56], [-10.6, -1.64, 10.57], [-11.42, -8.28, 11.18], [-4.14, -3.74, 11.12], [-10.61, -5.82, 11.76], [-3.28, -1.27, 11.78], [-12.2, -6.84, 12.21], [-9.76, -2.29, 12.2], [-13.77, -7.85, 12.6], [-11.33, -3.29, 12.6], [-3.13, -5.38, 13.21], [-0.69, -0.81, 13.21], [-11.33, -7.48, 13.78], [-4.01, -2.91, 13.78], [-2.44, -3.91, 14.22], [-9.77, -8.48, 14.22], [-10.64, -4.91, 14.66], [-3.32, -0.34, 14.66], [-4.2, -7.01, 15.22], [-1.76, -2.44, 15.22], [-3.32, -4.55, 15.79], [-10.64, -9.12, 15.79], [-9.77, -5.55, 16.23], [-2.44, -0.98, 16.23], [-11.33, -6.55, 16.67], [-4.01, -1.98, 16.67], [-10.45, -4.08, 17.24], [-12.89, -8.65, 17.24], [-4.01, -6.18, 17.8], [-1.56, -1.61, 17.8], [-9.77, -2.61, 18.24], [-12.21, -7.18, 18.24], [-3.32, -3.61, 18.68], [-10.64, -8.18, 18.68], [-11.52, -5.71, 19.25], [-4.2, -1.14, 19.25], [-10.64, -3.21, 19.85], [-13.04, -7.8, 19.86], [-2.44, -4.21, 20.26], [-9.78, -8.83, 20.25], [-3.98, -5.24, 20.69], [-1.51, -0.69, 20.74], [-3.09, -2.8, 21.46], [-10.48, -7.38, 21.36], [-11.34, -4.88, 21.91], [-3.98, -0.25, 21.85], [-2.37, -1.2, 22.34], [-9.75, -5.86, 22.16], [-10.79, -2.16, 23.27], [-13.17, -6.98, 23.09], [-4.52, -3.91, 24.47], [-11.44, -9.14, 23.38], [-3.41, -1.45, 24.04], [-11.35, -6.93, 24.92], [-11.49, -3.38, 24.89], [-12.76, -8.11, 24.52], [-2.89, -4.59, 26.51], [-9.69, -1.48, 26.55], [-3.97, -6.99, 26.23], [-6.09, -3.91, 39.18], [-4.87, -1.62, 39.01], [-4.92, -6.28, 38.45], [-3.6, -3.82, 38.45], [-5.44, -2.73, 36.99], [-6.75, -5.08, 36.99], [-3.04, -2.77, 36.27], [-4.26, -5.05, 36.24], [-7.31, -6.19, 34.68], [-6.09, -3.91, 34.6], [-3.7, -3.97, 33.88], [-4.82, -6.13, 33.88], [-6.65, -4.99, 32.48], [-5.53, -2.82, 32.48], [-4.26, -5.05, 31.76], [-3.05, -2.76, 31.64], [-6.09, -3.91, 30.18], [-4.88, -1.64, 29.97], [-4.94, -6.2, 29.34], [-3.67, -3.88, 29.34], [-5.57, -2.79, 27.86], [-6.8, -5.06, 27.99], [-5.27, -7.53, 27.45], [-4.83, -5.13, 26.11], [-12.19, -6.19, 39.18], [-10.97, -3.91, 39.01], [-11.03, -8.57, 38.45], [-9.7, -6.1, 38.45], [-11.54, -5.02, 36.99], [-12.85, -7.37, 36.99], [-9.14, -5.05, 36.27], [-10.36, -7.33, 36.24], [-13.42, -8.48, 34.68], [-12.2, -6.19, 34.6], [-9.8, -6.25, 33.88], [-10.93, -8.41, 33.88], [-12.76, -7.27, 32.48], [-11.64, -5.11, 32.48], [-10.36, -7.34, 31.75], [-9.15, -5.05, 31.62], [-12.2, -6.2, 30.16], [-10.99, -3.91, 30.03], [-11.01, -8.5, 29.25], [-9.73, -6.12, 29.24], [-11.58, -5.09, 27.95], [-12.64, -7.4, 27.84], [-6.69, -0.54, 27.25], [-10.01, -7.3, 26.36], [-8.53, -8.48, 39.18], [-7.31, -6.19, 39.01], [-2.48, -1.71, 38.45], [-6.04, -8.39, 38.45], [-7.88, -7.3, 36.99], [-4.3, -0.51, 36.99], [-5.48, -7.34, 36.27], [-1.82, -0.48, 36.24], [-4.87, -1.62, 34.68], [-8.53, -8.48, 34.6], [-6.14, -8.54, 33.88], [-2.38, -1.56, 33.88], [-4.21, -0.42, 32.48], [-7.97, -7.39, 32.48], [-1.83, -0.47, 31.76], [-5.47, -7.33, 31.65], [-8.55, -8.5, 30.11], [-7.32, -6.19, 30.09], [-2.51, -1.69, 29.32], [-6.05, -8.48, 29.4], [-7.62, -7.33, 27.97], [-4.24, -0.69, 27.84], [-3.0, -2.89, 27.31], [-1.72, -0.6, 27.14], [-9.75, -1.62, 39.18], [-13.41, -8.48, 39.01], [-8.58, -4.0, 38.45], [-7.26, -1.53, 38.45], [-9.1, -0.45, 36.99], [-10.41, -2.8, 36.99], [-6.7, -0.48, 36.27], [-7.92, -2.76, 36.24], [-10.97, -3.91, 34.68], [-9.76, -1.62, 34.6], [-7.36, -1.68, 33.88], [-8.49, -3.84, 33.88], [-10.32, -2.7, 32.48], [-9.19, -0.54, 32.48], [-7.92, -2.77, 31.78], [-6.7, -0.48, 31.6], [-9.74, -1.61, 30.21], [-13.39, -8.46, 30.01], [-8.57, -3.89, 29.38], [-7.28, -1.62, 29.3], [-8.95, -0.46, 27.98], [-10.35, -2.79, 28.05], [-9.29, -4.74, 27.31], [-8.15, -2.66, 25.93]], "largest_force_eV_per_A": 0.044}, "notes_on_the_results": {"warnings": ["Alone, the slab of TeO₃ carries a field, by which its bare levels were moved 0.25 eV.", "Alone, the slab of TeO₃ has states deep in its gap, as a face that isn't fully reconstructed does. Its bare levels, the dipole and the work may therefore be far from a real surface's, and so may the line-up where the crystals hardly bond.", "The Fermi level has reached r²SCAN's own conduction band, whose carriers hold it back, so the barriers are less sure. The edges are read just behind the relaxed atoms.", "A negative barrier's size isn't reliable, since the edges were corrected after the charge had settled, and the k-mesh misses the band's extremum. It means that there is little or no barrier, and that the other is about the gap.", "The joined cell has rearranged, moving an atom of O in TeO₃ by 2.9 Å, and another search could end elsewhere.", "The crystals have begun to react or mix, and the values include that. These atoms have lost at least half of their shortest bonds to their own crystal, and are bonded to the other: 5 O of TeO₃ (from Te to Zr), 5 O of TeO₃ (from Te to Ni) and 1 Zr of ZrNi₃ (from Ni to O).", "Alone, the slab of TeO₃ has rearranged, moving an atom of O by 1.3 Å. Its bare levels are that slab's, and the work is measured against it."]}, "run_times": ["structure search with the learned potential PET-MAD and D3 (240 atoms): 901 s on 16 vCPUs (AMD EPYC).", "r²SCAN+rVV10 potentials and edges of a bulk crystal in our DFT code (8 atoms): 7 s on 16 vCPUs (Intel Xeon).", "HSE06 band edges of a bulk crystal in our DFT code (8 atoms): 11 s on 16 vCPUs (AMD EPYC).", "r²SCAN+rVV10 relaxation of a slab in our DFT code, 5 runs (96 to 240 atoms): 110 to 4,091 s each on 16 vCPUs (AMD EPYC, Intel Xeon).", "r²SCAN+rVV10 single point of a slab in our DFT code, 2 runs (240 atoms): 619 to 742 s each on 60 vCPUs (Intel Xeon).", "r²SCAN+rVV10 single point of a slab in our DFT code, 3 runs (96 to 144 atoms): 150 to 229 s each on 16 vCPUs (AMD EPYC, Intel Xeon)."]}